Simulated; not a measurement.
{"material": "Pnma SrNbO₃(010) on Fm-3m GeTe(100)", "family": "metals on semiconductors and insulators", "design": {"substrate": "GeTe Fm-3m", "film": "SrNbO3", "fit": 1}, "method": "One abrupt interface between two stoichiometric slabs in vacuum, at 0 K, with the film strained to the substrate. Indices are on the axes of each space group's standard setting. Each crystal was relaxed beforehand in r²SCAN+rVV10 in VASP. The learned potential PET-MAD ranked its faces and endings, and with D3 chose the arrangement, and but for magnetic metals and some other magnets set the film's thinning and inner displacements and each slab's far face, which DFT holds as they are. r²SCAN+rVV10 in our DFT code (PAW, 480 eV, dipole correction) relaxed up to 6 Å on each side of the interface, and the same atoms of each slab alone, for up to three pairs of endings. The values are those of the pair with the highest work of separation less the cost of its two cuts, which is the potential's less what the bare slabs gain in DFT. Band edges are those of the unstrained bulk crystals in HSE06, plus any spin–orbit shift from r²SCAN in VASP, lined up by the atoms' potentials in each slab's middle, and followed to the interface along any field there.", "check_against_measurements": {"summary": "The barriers were compared with published measurements on 249 pairs, whatever face was measured and with a pair's two barriers related by its measured gap, and were 0.45 eV off for electrons and 0.53 for holes (root mean square), with the largest misses on wide gaps. Their differences between two substrates under one metal beat predicting none, though for electrons only narrowly without the gaps of over 5 eV, but those between two metals on one substrate didn't: they were 0.44 eV off against 0.38, though 70% of those measured at 0.2 eV or more had the right sign. The works were compared with those of 62 pairs, mostly from liquid drops on ceramics or glass and then raised by 28% (the median by which the solid metals' calculated surface energies exceed their liquids' measured surface tensions), and were 0.76 J/m² too high on average, most of all on nitrides, SiC and diamond, and their differences were worse than predicting none (1.04 against 0.54 J/m²). The dipole is unchecked. Where two metals' barriers were calculated to differ by 0.65 eV or more, the measured difference was typically a third of that, so a ranking of metals is the calculation's, and may not hold in real contacts. The 25 electron barriers that were calculated at 0.6 eV or less, with 1.5 eV or more for holes, were 0.5 eV too low on average. About a fifth of the library was added after this comparison: most of its magnets, ordered alloys and semimetals, every crystal of over 24 atoms, and those with Pr, Nd or a noble gas. Eleven electron barriers with those metals, seven of them Cr's, were then 0.77 eV off, or 0.43 without Cr on BN, which was 2.2 eV too low. Three more were stopped unfinished.", "properties": {"electron barrier": {"bar": "missed, with an error in a change of substrate of 0.63 eV, against a bar of 0.40 and 1.31 for predicting no change", "least_change_taken_as_resolved": "0.65 eV"}, "hole barrier": {"bar": "missed, with an error in a change of substrate of 0.80 eV, against a bar of 0.40 and 1.71 for predicting no change", "least_change_taken_as_resolved": "0.8 eV"}}, "failed": {"a barrier's change between two metals on one substrate": "an error of 0.44 eV, against a bar of 0.40 and 0.38 for predicting no change", "work of separation": "an error in a change of 1.04 J/m², against a bar of 0.45 and 0.54 for predicting no change"}}, "known_limit": "Against measurements of liquid metals on crystals with a gap, this method's works of separation did worse than predicting no change. They are those of ideal, clean faces, and can be many times the measured ones, above all on diamond, SiC and nitrides. Our DFT code often warns that a k-mesh, which is shifted off Γ, lacks the crystal's symmetry. For 107 bulk crystals with that warning, the HSE06 gaps were within 0.1 eV of VASP's. Its effect on the slabs is untested.", "warnings": ["Spin–orbit coupling may close or invert GeTe's gap, which these edges don't allow for, so they may be out by a few tenths of an eV.", "SrNbO₃ is taken to have no magnetic order, and so has no spin here, whether or not r²SCAN would give it a moment.", "Nothing tests how far the two crystals would react in time, or whether this interface could be grown. Other faces, endings or oxygen contents can give very different values."], "caution": "Some of these results are doubtful; see the notes after them.", "substrate": {"formula": "GeTe", "space_group": "Fm-3m", "lattice_lengths_A": [5.945, 5.945, 5.945], "face": "(100)", "cells_in_the_ending": 1, "outer_planes_before_relaxing": "GeTe, GeTe at 3.0 Å", "on_the_relaxed_bare_face": "each element's outermost atom lies at a depth of 0.0 Å for Te and 0.2 Å for Ge", "hse06_gap_eV": 0.28, "r2scan_rvv10_gap_without_spin_orbit_coupling_eV": 0.12, "spin_orbit_coupling_included": true, "bare_ionisation_energy_eV": 4.3, "bare_electron_affinity_eV": 4.02}, "film": {"formula": "SrNbO3", "space_group": "Pnma", "lattice_lengths_A": [5.676, 8.051, 5.684], "face": "(010)", "cells_in_the_ending": 1, "outer_planes_before_relaxing": "Nb₂O₄, Sr₂O₂ at 2.1 Å", "on_the_relaxed_bare_face": "each element's outermost atom lies at a depth of 0.0 Å for O, 0.1 Å for Nb and 1.7 Å for Sr", "note": "The lattice lengths are the unstrained crystal's, and the bare levels the strained film's.", "bare_work_function_eV": 2.29}, "fit": "1 cell of SrNbO₃(010) on 2 of GeTe(100), with [001] along [001], in 35.3 Å² and 62 atoms; the film is strained by +4.7% and +4.6% in the plane and −2.2% along its normal", "values": {"electron_barrier_eV": -0.25, "hole_barrier_eV": 0.53, "work_of_separation_J_per_m2": 1.04, "shortest_distance_across_A": 2.94, "interface_dipole_eV": -1.49}, "standard_errors": {"electron_barrier_eV": 0.25, "hole_barrier_eV": 0.25, "interface_dipole_eV": 0.25}, "definitions": {"electron_barrier_eV": "The substrate's conduction edge less the Fermi level.", "hole_barrier_eV": "The Fermi level less the substrate's valence edge.", "work_of_separation_J_per_m2": "The energy to part the interface into two relaxed slabs, with the film still strained.", "shortest_distance_across_A": "The shortest distance between an atom of the substrate and one of the film.", "interface_dipole_eV": "How far joining raises the film's levels against the substrate's, from where a common vacuum level puts them.", "standard_errors": "Rough allowances for tied endings, a field in a slab, charge in r²SCAN's bands or a semimetal's gap on the k-mesh. They aren't statistical, and leave out the method's own error."}, "search": ["the learned potential PET-MAD, with D3's dispersion, relaxed 32 placings of 2 pairs of endings, and has a work of separation of 1.34 J/m² for this one", "GeTe ends, before relaxing and in one cell of its face, in GeTe, GeTe at 3.0 Å", "SrNbO₃ ends, before relaxing and in one cell of its face, in Nb₂O₄, Sr₂O₂ at 2.1 Å"], "other_endings": ["in the same DFT with SrNbO₃ ending in Sr₂O₂, Nb₂O₄ at 2.0 Å, which ranks 0.09 J/m² behind: electron barrier −0.16 eV, hole barrier 0.44 eV, dipole −2.34 eV and work of separation 0.93 J/m², with a bare work function of 1.53 eV for SrNbO₃ and O–Ge nearest across (its joined cell's furthest atom, of O, moved 0.36 Å; less sure, for charge in r²SCAN's own bands and a negative barrier)"], "bonding": "shortest distance across 2.94 Å (Nb–Te, the film's atom first); contacts within 1.17 times their covalent radii and 0.7 Å of both atoms' shortest: Nb–Te 5.7 per nm² at 2.94–2.95 Å", "structure": {"cell_A": [[4.204, 4.204, 0.0], [-4.204, 4.204, 0.0], [0.0, 0.0, 48.0]], "symbols": "Ge Te Ge Te Ge Te Ge Te Ge Te Ge Te Ge Te Ge Te Ge Te Ge Te Ge Te Ge Te Ge Te Ge Te Ge Te Ge Te Sr Sr O O O O Nb Nb O O Sr Sr O O O O Nb Nb O O Sr Sr O O O O Nb Nb O O", "substrate_atoms": 32, "positions_from_the_learned_potential_A": [[2.1, 2.27, 7.39], [0.0, 8.29, 7.22], [-0.0, 0.09, 10.06], [-2.1, 6.2, 10.18], [2.1, 2.1, 13.2], [0.0, 0.0, 13.2], [0.0, 0.0, 16.17], [2.1, 2.1, 16.17], [2.1, 2.1, 19.14], [0.0, 0.0, 19.14], [0.0, 0.0, 22.12], [2.1, 2.1, 22.12], [2.1, 2.11, 24.95], [-0.0, 8.24, 25.18], [-0.0, 8.31, 27.94], [-2.12, 5.96, 28.13], [-2.1, 2.27, 7.39], [0.0, 4.08, 7.22], [-0.0, 4.3, 10.06], [2.1, 6.2, 10.18], [2.1, 6.31, 13.2], [0.0, 4.2, 13.2], [-0.0, 4.2, 16.17], [2.1, 6.31, 16.17], [2.1, 6.31, 19.14], [-0.0, 4.2, 19.14], [-0.0, 4.2, 22.12], [2.1, 6.31, 22.12], [-2.11, 2.11, 24.96], [-0.0, 4.04, 25.18], [0.0, 4.11, 27.95], [2.1, 5.98, 28.13], [-0.23, 8.08, 40.46], [-0.02, 4.17, 40.46], [1.87, 5.73, 40.78], [-1.75, 6.16, 40.77], [-0.03, 1.9, 39.05], [-2.2, 3.94, 39.01], [-2.18, 6.04, 38.89], [2.08, 6.08, 38.89], [-0.02, 6.03, 38.64], [2.09, 3.93, 38.68], [0.02, 8.07, 36.79], [0.04, 3.89, 36.79], [-1.93, 2.01, 36.9], [-2.34, 5.88, 36.9], [2.12, 3.92, 35.07], [-0.01, 5.99, 35.09], [2.12, 6.02, 34.92], [-2.11, 6.0, 34.92], [-2.12, 3.92, 34.86], [-0.01, 1.81, 34.83], [-0.0, 8.21, 32.7], [-0.01, 3.99, 32.7], [2.01, 5.94, 32.98], [-2.03, 6.09, 32.98], [-0.01, 1.88, 31.15], [-2.11, 3.92, 31.15], [-2.09, 6.14, 31.01], [2.09, 6.11, 31.02], [-0.01, 6.08, 31.07], [2.1, 3.92, 31.08]], "relaxed_positions_A": [[2.1, 2.27, 7.39], [0.0, 8.29, 7.22], [-0.0, 0.09, 10.06], [-2.1, 6.2, 10.18], [2.1, 2.1, 13.2], [0.0, 0.0, 13.2], [0.0, 0.0, 16.17], [2.1, 2.1, 16.17], [2.1, 2.1, 19.14], [0.0, 0.0, 19.14], [0.0, 0.0, 22.12], [2.1, 2.1, 22.12], [2.1, 2.16, 25.0], [-0.0, 8.25, 25.2], [-0.01, 8.32, 27.97], [-2.11, 5.97, 28.1], [-2.1, 2.27, 7.39], [0.0, 4.08, 7.22], [-0.0, 4.3, 10.06], [2.1, 6.2, 10.18], [2.1, 6.31, 13.2], [0.0, 4.2, 13.2], [0.0, 4.2, 16.17], [2.1, 6.31, 16.17], [2.1, 6.31, 19.14], [0.0, 4.2, 19.14], [0.0, 4.2, 22.12], [2.1, 6.31, 22.12], [-2.1, 2.16, 25.0], [0.0, 4.05, 25.2], [0.0, 4.12, 27.97], [2.1, 5.98, 28.1], [-0.23, 8.1, 40.47], [-0.02, 4.19, 40.48], [1.88, 5.75, 40.79], [-1.75, 6.18, 40.78], [-0.03, 1.92, 39.07], [-2.2, 3.96, 39.02], [-2.17, 6.05, 38.9], [2.09, 6.1, 38.9], [-0.02, 6.05, 38.65], [2.09, 3.95, 38.7], [0.02, 8.09, 36.8], [0.04, 3.91, 36.8], [-1.93, 2.03, 36.91], [-2.34, 5.9, 36.91], [2.12, 3.93, 35.07], [-0.01, 6.01, 35.09], [2.12, 6.04, 34.92], [-2.11, 6.01, 34.92], [-2.12, 3.93, 34.85], [-0.01, 1.83, 34.83], [-0.01, 8.24, 32.7], [-0.02, 4.03, 32.7], [2.02, 5.96, 32.97], [-2.02, 6.11, 32.97], [-0.01, 1.92, 31.15], [-2.12, 3.96, 31.15], [-2.1, 6.17, 31.03], [2.07, 6.15, 31.04], [-0.01, 6.12, 31.06], [2.09, 3.97, 31.07]], "largest_force_eV_per_A": 0.044}, "notes_on_the_results": {"warnings": ["The Fermi level has reached r²SCAN's own conduction band, whose carriers hold it back, so the barriers are less sure. The edges are read just behind the relaxed atoms.", "A negative barrier's size isn't reliable, since the edges were corrected after the charge had settled, and the k-mesh misses the band's extremum. It means that there is little or no barrier, and that the other is about the gap."]}, "run_times": ["structure search with the learned potential PET-MAD and D3 (62 atoms): 147 s on 16 vCPUs (AMD EPYC).", "r²SCAN+rVV10 potentials and edges of a bulk crystal in our DFT code (2 atoms): 3 s on 16 vCPUs (AMD EPYC).", "HSE06 band edges of a bulk crystal in our DFT code (2 atoms): 5 s on 16 vCPUs (AMD EPYC).", "r²SCAN+rVV10 relaxation of a slab in our DFT code, 3 runs (30 to 62 atoms): 119 to 1,221 s each on 16 vCPUs (Intel Xeon).", "r²SCAN+rVV10 single point of a slab in our DFT code, 3 runs (30 to 62 atoms): 75 to 911 s each on 16 vCPUs (Intel Xeon).", "r²SCAN+rVV10 relaxation of a slab in our DFT code, 2 runs (32 to 62 atoms): 112 to 337 s each on 16 vCPUs (Intel Xeon).", "r²SCAN+rVV10 single point of a slab in our DFT code, 2 runs (32 to 62 atoms): 49 to 181 s each on 16 vCPUs (Intel Xeon)."]}